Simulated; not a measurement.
{"series": "Adsorption of GaMe3 on amorphous HfO₂", "what_changes": "how the surface is ended", "about": "These values are gathered from the members' own records, and the series may have further members that aren't given here. A pair of members is compared in the methods that have both. The methods disagree on it if two put it in opposite orders, each by more than any stated margin, and it's otherwise too close to tell if one is within that margin. Signs are counted likewise. A percentage is null where the mean size is within the margin. Agreement between methods doesn't show that they're right.", "quantities": [{"quantity": "adsorption energy, in eV", "methods_and_checks": ["Plane-wave PAW DFT, with one adsorbate in a periodic slab's cell. A learned potential proposed the poses, r²SCAN+rVV10 relaxed the best, and the other functionals took its lowest structure, which they relaxed again on metals and left as it was elsewhere, so another form may be lower in them. Each value is for the lowest structure found in which the adsorbate stays whole, counted from the clean slab and the free adsorbate, and is negative for binding. A member that reacted in every start, or in effect in its lowest structure, is missing. Reactions weren't searched for and no barrier was calculated, so a member with no remark on a lower product may be only metastable too. Members can also differ in their cell, as each one's coverage shows, and unlike surfaces in their slab's thickness and in how fully they're ended."], "members": [{"member": "bare amorphous HfO₂", "note": "0.8 per nm²; Ga bonded to the surface's O at 2.00 Å; its class is unchecked against measurements", "r²SCAN+rVV10": -1.82, "rev-vdW-DF2": -1.45, "RPBE-D3": -1.3, "HSE06-D3": -1.88, "ωB97M-V": -1.83}, {"member": "amorphous HfO₂ with 6.7 F per nm²", "note": "0.8 per nm²; C bonded to the surface's Hf at 2.73 Å, reaching below the outermost atoms; counted from a metastable form of the clean slab; its class is unchecked against measurements", "r²SCAN+rVV10": -1.27, "rev-vdW-DF2": -0.93, "RPBE-D3": -0.9, "HSE06-D3": -1.34, "ωB97M-V": -1.27}, {"member": "amorphous HfO₂ with 6.7 OH per nm²", "note": "0.8 per nm²; Ga bonded to the surface's O at 2.05 Å; its class is unchecked against measurements", "r²SCAN+rVV10": -1.17, "rev-vdW-DF2": -0.88, "RPBE-D3": -0.88, "HSE06-D3": -1.23, "ωB97M-V": -1.12}], "agreement": {"margin": 0.05, "all methods": {"on_each_member's_sign": {"agree": 3, "disagree": 0}, "on_each_pair's_order": {"agree": 2, "disagree": 0, "too_close_to_tell": 1}}, "rev-vdW-DF2 against r²SCAN+rVV10": {"on_each_member's_sign": {"agree": 3, "disagree": 0}, "on_each_pair's_order": {"agree": 2, "disagree": 0, "too_close_to_tell": 1}, "mean_difference": 0.333, "mean_absolute_difference_as_percent_of_the_mean_size": 23.5, "mean_absolute_difference_in_changes_between_members_as_percent_of_their_mean_size": 12.3}, "RPBE-D3 against r²SCAN+rVV10": {"on_each_member's_sign": {"agree": 3, "disagree": 0}, "on_each_pair's_order": {"agree": 2, "disagree": 0, "too_close_to_tell": 1}, "mean_difference": 0.393, "mean_absolute_difference_as_percent_of_the_mean_size": 27.7, "mean_absolute_difference_in_changes_between_members_as_percent_of_their_mean_size": 35.4}, "HSE06-D3 against r²SCAN+rVV10": {"on_each_member's_sign": {"agree": 3, "disagree": 0}, "on_each_pair's_order": {"agree": 3, "disagree": 0}, "mean_difference": -0.0633, "mean_absolute_difference_as_percent_of_the_mean_size": 4.5, "mean_absolute_difference_in_changes_between_members_as_percent_of_their_mean_size": 1.5}, "ωB97M-V against r²SCAN+rVV10": {"on_each_member's_sign": {"agree": 3, "disagree": 0}, "on_each_pair's_order": {"agree": 3, "disagree": 0}, "mean_difference": 0.0133, "mean_absolute_difference_as_percent_of_the_mean_size": 1.4, "mean_absolute_difference_in_changes_between_members_as_percent_of_their_mean_size": 9.2}}}]}